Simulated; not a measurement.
{"property": "binding of a point defect to a dislocation", "host": "Pt", "host_structure": "fcc", "dislocation": "1/2⟨110⟩ 60° dislocation", "burgers_vector": "1/2⟨110⟩, 2.77 Å long", "line": "⟨110⟩", "glide_plane": "{111}", "defect": "W in place of Pt", "series": ["Substitutes for Pt, and its vacancy, at the 1/2⟨110⟩ 60° dislocation in Pt, by defect", "W in place of Pt at the dislocations of Pt, by dislocation", "Substitutional W at the 1/2⟨110⟩ 60° dislocation in fcc elements, by host"], "definition": "The defect's energy in the perfect crystal less that at its best place found at the core, each over the same cell without it, so that a positive value means attraction. The defect is defined by the atoms added and removed, and may take any shape.", "cell": "A periodic cell of 630 atoms, 8.3 Å long along the line, has two straight dislocations of opposite sign. Each lies 22 Å from the nearest other, and the cell was strained to cancel its mean normal stresses across the line, which leaves shear stresses of up to 0.9 GPa. Like dislocations repeat every 42 Å on a glide plane, which makes a split or spread core narrower than a lone one. One dislocation takes the defect.", "method": "Plane-wave PAW DFT in our DFT code, at 0 K, with no vibrations or spin–orbit coupling. Every run has a cutoff of 330 eV (the middle of its fade, and below the program's default for many elements), with our DFT code's larger frozen core for Pt, and Gaussian smearing of 0.25 eV. PBEsol relaxed the structures, at its own lattice. The values in r²SCAN and RPBE are single points on those, scaled to each one's own volume. Each supercell's energy follows our DFT code's search for lower electronic states, magnetic ones included. The reference is a perfect supercell of 243 atoms with the same length along the line. Forces are under 0.02 eV/Å, with the atoms over 11 Å across the line from the defect held, on a 1×1×2 k-mesh that is shifted by a quarter step. Half-shifted meshes of 2×2×8 and 3×3×8 in the two cells, run from the same moments with no new search, change PBEsol's binding by -0.04 eV, which is added to each method's value. They also decide between places within 0.08 eV.", "search": "At the core the learned potential PET-MAD made 37 relaxations, from unlike sites and from random leaps. DFT relaxed 6 structures: the lowest of those and some sites picked for their strain or bonding. The perfect crystal was searched likewise, with 1 in DFT.", "known_errors": "This kind of calculation narrowly missed its check against measurements. r²SCAN gave 9 of 13 bindings within a factor of 1.5 (median error 18%), while H in Al, N in Fe, O in Ta and Ag in Al were 36 to 70% too weak. Differences between like cases had 13 of 16 signs right, but a median error of 53%, where 50% was allowed. That covers only the hosts Al, Fe, Ni, Cu, Ag, Ta and W. In a test with embedded-atom potentials, this cell bound a vacancy 15% more strongly in Al and 26% more strongly in Cu than a cell over twice as wide. In 5 DFT repeats, a line at least half as long again changed the binding by 0.015 eV (3%) on average. In 11 random cases, a search twice as wide and from another seed changed none by over 0.03 eV (3%). On nine bindings in Al, Cu, Mo and W, eight of them in smaller cells, r²SCAN in VASP differed by 0.012 eV (2%) on average, and by at most 0.035 eV (9%). On 27 in Al, Nb and Ta it differed by 0.029 eV (4%) on average, and most for Fe, whose moments differed too: by 0.12 eV (14%) in Ta, and by 0.23 eV in Nb, where our DFT code found no binding. In 58 tests of r²SCAN, PBEsol and RPBE on small cells, these settings gave forces within 0.5% of those at 600 eV with the default cores.", "doubts": ["Some of these results are doubtful; see the notes after them."], "binding_energy_eV": {"PBEsol": 0.01, "r²SCAN": -0.01, "RPBE": -0.01}, "agreement": "At least one is within 0.03 eV of zero, so the sign is unsure. They span 0.02 eV, or 200% of their mean size.", "by_place": {"about": "PBEsol's binding at each unlike place that it relaxed, on the relaxations' mesh, plus the finer meshes' change of the best place's binding. So the other rows can be 0.1 eV off.", "columns": ["x from the core's middle (Å)", "y", "the clean site's volume (% over the crystal's)", "nearest atoms", "binding (eV)"], "rows": [[-2.6, 4.1, 2.7, "12 Pt at 2.66–2.90 Å", 0.01], [-7.7, -11.7, -0.2, "12 Pt at 2.70–2.76 Å", -0.04, "between the dislocations"], [1.8, -5.0, -1.1, "12 Pt at 2.67–2.75 Å", -0.06], [0.9, 1.9, 7.7, "12 Pt at 2.65–2.95 Å", -0.15], [-2.0, -0.4, -1.8, "11 Pt at 2.59–2.77 Å", -0.28], [2.5, -0.4, -0.4, "11 Pt at 2.60–2.81 Å", -0.33]]}, "structures_in_PBEsol": {"about": "Of the main states. Atoms are given in Å from the guest, with z along the line, and at the core y normal to {111}. The crystal's nearest neighbours are 2.77 Å apart. A Löwdin charge depends on its basis, and suits only a comparison of the two places.", "clean_core": {"atoms_unlike_the_crystal's_by_common_neighbour_analysis_in_2.77_ang_of_line": {"hcp": 4, "other": 3}}, "at_the_core": {"ang_from_the_core's_middle": 4.8, "side": "away from the extra half-plane (stretched)", "clean_site's_Voronoi_volume_percent_over_the_crystal's": 2.7, "nearest_atoms": "12 Pt at 2.66–2.90 Å", "ang_off_its_site": 0.06, "host_atoms_that_moved_over_0.3_bonds": 0, "Lowdin_charge_e": 0.28, "moment_added_to_the_cell_muB": 0.0, "atoms": ["W 0.00 0.00 0.00", "Pt 0.91 -2.14 1.29", "Pt 0.02 0.02 2.70", "Pt -1.68 -2.12 -0.04", "Pt -0.78 2.24 -1.31", "Pt 0.86 -2.14 -1.45", "Pt 1.63 2.20 0.13", "Pt 0.02 0.05 -2.74", "Pt -0.79 2.24 1.42", "Pt -2.41 0.09 -1.37", "Pt -2.44 0.09 1.37", "Pt 2.47 0.03 -1.31", "Pt 2.51 0.04 1.44", "Pt 1.70 2.25 -2.65", "Pt -1.76 -2.15 2.74", "Pt -1.76 -2.15 -2.83", "Pt -3.29 2.34 0.06", "Pt 1.68 2.24 2.92", "Pt 3.56 -2.12 -0.04"]}, "in_the_perfect_crystal": {"nearest_atoms": "12 Pt at 2.73 Å", "ang_off_its_site": 0.0, "host_atoms_that_moved_over_0.3_bonds": 0, "Lowdin_charge_e": 0.25, "moment_added_to_the_cell_muB": 0.0, "atoms": ["W 0.00 0.00 0.00", "Pt 1.57 2.23 0.00", "Pt -1.57 -2.23 0.00", "Pt -2.36 0.00 1.37", "Pt 2.36 0.00 -1.37", "Pt -0.79 2.23 1.37", "Pt -0.79 2.23 -1.37", "Pt 0.79 -2.23 1.37", "Pt -2.36 0.00 -1.37", "Pt 0.79 -2.23 -1.37", "Pt 2.36 0.00 1.37", "Pt 0.00 0.00 2.73", "Pt 0.00 0.00 -2.73", "Pt -3.21 2.27 0.00", "Pt 1.61 2.27 -2.78", "Pt 3.21 -2.27 0.00", "Pt -1.61 -2.27 2.78", "Pt 1.61 2.27 2.78", "Pt -1.61 -2.27 -2.78"]}}, "notes_on_the_results": {"doubts": ["The defect is hardly bound or is repelled, so the value is only that of the best place tried, 5 Å from the core's middle, and would tend to zero farther out."]}, "run_times": ["PBEsol relaxation of the host alone in the dipole's cell, with a search for lower electronic states, in our DFT code (630 atoms): 167 s on one H200.", "a search of a defect's sites and shapes, with the learned potential PET-MAD, 2 runs (243 to 630 atoms): 128 to 227 s each on 16 vCPUs (AMD EPYC).", "PBEsol relaxation of the defect in the dipole's cell, with a search for lower electronic states, in our DFT code, 6 runs (630 atoms): 161 to 179 s each on one H100.", "PBEsol single point of the host alone in the dipole's cell, on a finer mesh, in our DFT code (630 atoms): 90 s on one H200.", "PBEsol single point of the defect in the dipole's cell, on a finer mesh, in our DFT code, 2 runs (630 atoms): 166 to 171 s each on one H100.", "r²SCAN single point of the defect in the dipole's cell, with a search for lower electronic states, in our DFT code (630 atoms): 272 s on one H100.", "r²SCAN single point of the host alone in the dipole's cell, with a search for lower electronic states, in our DFT code (630 atoms): 267 s on one H100.", "RPBE single point of the defect in the dipole's cell, with a search for lower electronic states, in our DFT code (630 atoms): 142 s on one H100.", "RPBE single point of the host alone in the dipole's cell, with a search for lower electronic states, in our DFT code (630 atoms): 136 s on one H100.", "PBEsol relaxation of the host alone in the perfect supercell, with a search for lower electronic states, in our DFT code (243 atoms): 576 s on 16 vCPUs (AMD EPYC).", "PBEsol relaxation of the defect in the perfect supercell, with a search for lower electronic states, in our DFT code (243 atoms): 27 s on one H100.", "PBEsol single point of the host alone in the perfect supercell, on a finer mesh, in our DFT code (243 atoms): 25 s on one H200.", "PBEsol single point of the defect in the perfect supercell, on a finer mesh, in our DFT code (243 atoms): 26 s on one H100.", "r²SCAN single point of the defect in the perfect supercell, with a search for lower electronic states, in our DFT code (243 atoms): 42 s on one H100.", "r²SCAN single point of the host alone in the perfect supercell, with a search for lower electronic states, in our DFT code (243 atoms): 1,167 s on 16 vCPUs (AMD EPYC).", "RPBE single point of the defect in the perfect supercell, with a search for lower electronic states, in our DFT code (243 atoms): 24 s on one H100.", "RPBE single point of the host alone in the perfect supercell, with a search for lower electronic states, in our DFT code (243 atoms): 668 s on 16 vCPUs (AMD EPYC)."]}